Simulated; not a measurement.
{"formula": "La2Ti4O11", "space_group": "C2/c", "property": "band gap", "method": {"name": "HSE06, without phonons or spin–orbit coupling, but for the values that name the coupling", "program": "dft"}, "notes": ["HSE06's band edges were sought on its k-mesh, at points where the ground state's bands lie at or near their edges, and where its own levels pointed to a narrower gap. So a place that symmetry doesn't fix is usually taken from those bands, and is only rough.", "Coordinates of k are in the reciprocal axes of the conventional cell."], "values": {"band_gap_eV": 4.87, "gap_type": "indirect", "valence_top_at": "near k = (0.16, 0, 0.27)", "conduction_bottom_at": "zone-boundary point k = (1, 0, 0)", "least_direct_gap_eV": 4.91, "least_direct_gap_at": "near k = (0.43, 0, 0.1)", "band_gap_with_spin_orbit_eV": 4.87}, "structure": {"cell": {"a": 13.886, "b": 5.088, "c": 12.91, "beta": 109.36}, "sites": [["La", "8f", 0.1979, 0.0058, 0.0965], ["Ti", "8f", 0.0299, 0.4535, 0.9029], ["Ti", "8f", 0.1071, 0.0488, 0.3114], ["O", "4e", 0, 0.3391, 0.25], ["O", "8f", 0.0428, 0.1478, 0.6696], ["O", "8f", 0.0673, 0.3546, 0.0556], ["O", "8f", 0.1352, 0.2721, 0.438], ["O", "8f", 0.155, 0.2368, 0.9042], ["O", "8f", 0.2161, 0.1476, 0.2808]], "relaxed_in": "r²SCAN", "starting_structure": "a guess, made by putting other elements into another crystal's structure, and relaxing or resizing it with learned potentials"}, "ground_state": {"method": "r²SCAN", "program": "dft", "energy_above_hull_meV_per_atom": 0, "band_gap_eV": 3.64, "magnetic_order": "none"}, "notes_on_the_results": {"notes": ["Spin–orbit coupling doesn't change the gap in r²SCAN on this structure, and so is taken not to change HSE06's."], "on_the_method": {"known_error": "In our tests on 35 oxides of early transition metals to which it gave over 4 eV, HSE06's gap was always wider than the measured one, mostly an edge of absorption, by 1.0 eV on average."}}, "run_times": {"this_property": ["HSE06 single point with band energies (34 atoms, 16 k-points, bands at 4 k-points): 49 s on 16 vCPUs (AMD EPYC).", "r²SCAN+SOC single point with band energies (34 atoms, 30 k-points, with a search for the band edges over many further k-points): 63 s on 16 vCPUs (AMD EPYC).", "Together these used 30 vCPU-minutes.", "Of these, the runs added for a study of the band edges with spin–orbit coupling (methods run: r²SCAN+SOC) used 17 vCPU-minutes.", "A calculation may also rest on runs that weren't added for it."]}}